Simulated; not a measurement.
{"material": "Fd-3m PrMg₂(100) on Fm-3m PbS(100)", "family": "metals on semiconductors and insulators", "design": {"substrate": "PbS", "film": "PrMg2", "fit": 1}, "method": "One abrupt interface between two stoichiometric slabs in vacuum, at 0 K, with the film strained to the substrate. Indices are on the axes of each space group's standard setting. Each crystal was relaxed beforehand in r²SCAN+rVV10 in VASP. The learned potential PET-MAD ranked its faces and endings, and with D3 chose the arrangement, and but for magnetic metals and some other magnets set the film's thinning and inner displacements and each slab's far face, which DFT holds as they are. r²SCAN+rVV10 in our DFT code (PAW, 480 eV, dipole correction) relaxed up to 6 Å on each side of the interface, and the same atoms of each slab alone, for up to three pairs of endings. The values are those of the pair with the highest work of separation less the cost of its two cuts, which is the potential's less what the bare slabs gain in DFT. Band edges are those of the unstrained bulk crystals in HSE06, plus any spin–orbit shift, lined up by the atoms' potentials in each slab's middle, and followed to the interface along any field there. The spin–orbit shifts of PbS are HSE06's own, on that build. They're how far the whole zone's edges move, against the mean potential, when the coupling is turned on.", "check_against_measurements": {"summary": "The barriers were compared with published measurements on 249 pairs, whatever face was measured and with a pair's two barriers related by its measured gap, and were 0.45 eV off for electrons and 0.53 for holes (root mean square), with the largest misses on wide gaps. Their differences between two substrates under one metal beat predicting none, though for electrons only narrowly without the gaps of over 5 eV, but those between two metals on one substrate didn't: they were 0.44 eV off against 0.38, though 70% of those measured at 0.2 eV or more had the right sign. The works were compared with those of 62 pairs, mostly from liquid drops on ceramics or glass and then raised by 28% (the median by which the solid metals' calculated surface energies exceed their liquids' measured surface tensions), and were 0.76 J/m² too high on average, most of all on nitrides, SiC and diamond, and their differences were worse than predicting none (1.04 against 0.54 J/m²). The dipole is unchecked. Where two metals' barriers were calculated to differ by 0.65 eV or more, the measured difference was typically a third of that, so a ranking of metals is the calculation's, and may not hold in real contacts. The 25 electron barriers that were calculated at 0.6 eV or less, with 1.5 eV or more for holes, were 0.5 eV too low on average. About a fifth of the library was added after this comparison: most of its magnets, ordered alloys and semimetals, every crystal of over 24 atoms, and those with Pr, Nd or a noble gas. Eleven electron barriers with those metals, seven of them Cr's, were then 0.77 eV off, or 0.43 without Cr on BN, which was 2.2 eV too low. Three more were stopped unfinished.", "properties": {"electron barrier": {"bar": "missed, with an error in a change of substrate of 0.63 eV, against a bar of 0.40 and 1.31 for predicting no change", "least_change_taken_as_resolved": "0.65 eV"}, "hole barrier": {"bar": "missed, with an error in a change of substrate of 0.80 eV, against a bar of 0.40 and 1.71 for predicting no change", "least_change_taken_as_resolved": "0.8 eV"}}, "failed": {"a barrier's change between two metals on one substrate": "an error of 0.44 eV, against a bar of 0.40 and 0.38 for predicting no change", "work of separation": "an error in a change of 1.04 J/m², against a bar of 0.45 and 0.54 for predicting no change"}}, "known_limit": "Against measurements of liquid metals on crystals with a gap, this method's works of separation did worse than predicting no change. They are those of ideal, clean faces, and can be many times the measured ones, above all on diamond, SiC and nitrides. Our DFT code often warns that a k-mesh, which is shifted off Γ, lacks the crystal's symmetry. For 107 bulk crystals with that warning, the HSE06 gaps were within 0.1 eV of VASP's. Its effect on the slabs is untested.", "warnings": ["The 4f electrons of Pr are held in the core, as for a trivalent atom, by pslibrary's PAW files with an added f projector that was set by agreement with VASP.", "Nothing tests how far the two crystals would react in time, or whether this interface could be grown. Other faces, endings or oxygen contents can give very different values."], "caution": "Some of these results are doubtful; see the notes after them.", "substrate": {"formula": "PbS", "space_group": "Fm-3m", "lattice_lengths_A": [5.944, 5.944, 5.944], "face": "(100)", "cells_in_the_ending": 1, "outer_planes_before_relaxing": "PbS, PbS at 3.0 Å", "on_the_relaxed_bare_face": "each element's outermost atom lies at a depth of 0.0 Å for Pb and 0.0 Å for S", "hse06_gap_eV": 0.3, "r2scan_rvv10_gap_without_spin_orbit_coupling_eV": 0.59, "spin_orbit_coupling_included": true, "bare_ionisation_energy_eV": 4.4, "bare_electron_affinity_eV": 4.1}, "film": {"formula": "PrMg2", "space_group": "Fd-3m", "lattice_lengths_A": [8.689, 8.689, 8.689], "face": "(100)", "cells_in_the_ending": 1, "outer_planes_before_relaxing": "Mg₂, Pr at 1.1 Å, Mg₂ at 2.2 Å", "on_the_relaxed_bare_face": "each element's outermost atom lies at a depth of 0.0 Å for Mg and 1.1 Å for Pr", "note": "The lattice lengths are the unstrained crystal's, and the bare levels the strained film's.", "bare_work_function_eV": 3.63}, "fit": "1 cell of PrMg₂(100) on 2 of PbS(100), with [01-1] along [001], in 35.3 Å² and 50 atoms; the film is strained by −3.2% and −3.2% in the plane and +2.2% along its normal", "values": {"electron_barrier_eV": null, "hole_barrier_eV": null, "work_of_separation_J_per_m2": null, "shortest_distance_across_A": null, "interface_dipole_eV": null}, "standard_errors": {"electron_barrier_eV": null, "hole_barrier_eV": null, "interface_dipole_eV": null}, "definitions": {"electron_barrier_eV": "The substrate's conduction edge less the Fermi level.", "hole_barrier_eV": "The Fermi level less the substrate's valence edge.", "work_of_separation_J_per_m2": "The energy to part the interface into two relaxed slabs, with the film still strained.", "shortest_distance_across_A": "The shortest distance between an atom of the substrate and one of the film.", "interface_dipole_eV": "How far joining raises the film's levels against the substrate's, from where a common vacuum level puts them.", "standard_errors": "Rough allowances for tied endings, a field in a slab, charge in r²SCAN's bands or a semimetal's gap on the k-mesh. They aren't statistical, and leave out the method's own error."}, "search": ["PbS ends, before relaxing and in one cell of its face, in PbS, PbS at 3.0 Å", "PrMg₂ ends, before relaxing and in one cell of its face, in Mg₂, Pr at 1.1 Å, Mg₂ at 2.2 Å", "the potential has no spin, and was given La in place of Pr"], "other_endings": null, "bonding": null, "structure": {"cell_A": [[4.203, 4.203, 0.0], [-4.203, 4.203, 0.0], [0.0, 0.0, 48.0]], "symbols": "Pb S Pb S Pb S Pb S Pb S Pb S Pb S Pb S Pb S Pb S Pb S Pb S Pb S Pb S Pb S Pb S Pr Mg Mg Pr Mg Mg Pr Mg Mg Pr Mg Mg Pr Mg Mg Pr Mg Mg", "substrate_atoms": 32, "positions_from_the_learned_potential_A": [[-2.1, 6.31, 6.61], [0.01, 0.01, 6.66], [-4.2, 4.2, 9.43], [-2.1, 6.3, 9.39], [2.1, 2.1, 12.54], [0.0, 0.0, 12.54], [0.0, 0.0, 15.52], [2.1, 2.1, 15.52], [2.1, 2.1, 18.49], [0.0, 0.0, 18.49], [0.0, 0.0, 21.46], [-2.1, 6.3, 21.46], [2.01, 2.22, 24.31], [4.17, 4.21, 24.32], [0.17, 8.22, 28.17], [1.2, 3.0, 28.22], [-2.1, 2.1, 6.61], [0.01, 4.21, 6.66], [0.0, 4.2, 9.43], [-2.1, 2.1, 9.39], [-2.1, 2.1, 12.54], [0.0, 4.2, 12.54], [-0.0, 4.2, 15.52], [-2.1, 2.1, 15.52], [2.1, 6.3, 18.49], [-0.0, 4.2, 18.49], [-0.0, 4.2, 21.46], [-2.1, 2.1, 21.46], [2.12, 6.28, 24.46], [0.05, 4.18, 24.34], [-1.2, 5.37, 27.19], [-1.97, 1.97, 27.45], [-0.0, 4.17, 41.39], [3.16, 5.21, 40.58], [1.03, 7.34, 40.57], [-2.11, 6.28, 39.47], [-1.05, 3.13, 38.33], [1.05, 5.22, 38.33], [-0.0, 8.38, 37.18], [-1.05, 5.23, 36.12], [1.05, 3.13, 36.12], [2.1, 6.28, 35.01], [-1.03, 7.34, 33.89], [-3.14, 5.23, 33.89], [0.01, 4.2, 32.8], [3.18, 5.22, 31.7], [1.11, 7.3, 31.65], [-2.01, 6.21, 30.56], [-0.98, 3.11, 29.36], [1.08, 5.18, 29.35]], "relaxed_positions_A": [[-2.1, 6.31, 6.61], [0.01, 0.01, 6.66], [-4.2, 4.2, 9.43], [-2.1, 6.3, 9.39], [2.1, 2.1, 12.54], [0.0, 0.0, 12.54], [0.0, 0.0, 15.52], [2.1, 2.1, 15.52], [2.1, 2.1, 18.49], [0.0, 0.0, 18.49], [0.0, 0.0, 21.46], [-2.1, 6.3, 21.46], [1.99, 2.22, 24.28], [4.17, 4.23, 24.35], [0.15, 8.24, 28.25], [1.23, 2.97, 28.2], [-2.1, 2.1, 6.61], [0.01, 4.21, 6.66], [0.0, 4.2, 9.43], [-2.1, 2.1, 9.39], [-2.1, 2.1, 12.54], [0.0, 4.2, 12.54], [0.0, 4.2, 15.52], [-2.1, 2.1, 15.52], [2.1, 6.3, 18.49], [0.0, 4.2, 18.49], [0.0, 4.2, 21.46], [-2.1, 2.1, 21.46], [2.11, 6.3, 24.39], [0.01, 4.19, 24.33], [-1.12, 5.29, 27.15], [-2.0, 2.01, 27.46], [0.04, 4.14, 41.47], [3.2, 5.19, 40.66], [1.07, 7.32, 40.66], [-2.07, 6.26, 39.56], [-1.01, 3.1, 38.42], [1.09, 5.2, 38.42], [0.04, 8.36, 37.27], [-1.01, 5.21, 36.21], [1.09, 3.1, 36.2], [2.14, 6.26, 35.1], [-1.01, 7.3, 33.94], [-3.1, 5.2, 33.94], [0.05, 4.15, 32.84], [3.2, 5.2, 31.73], [1.12, 7.28, 31.68], [-2.0, 6.2, 30.56], [-0.96, 3.1, 29.38], [1.09, 5.17, 29.37]], "largest_force_eV_per_A": 0.045}, "notes_on_the_results": {"warnings": ["Spin–orbit coupling may close or invert PbS's gap, so its edges may be out by a few tenths of an eV.", "The Fermi level has reached r²SCAN's own valence band, whose carriers hold it back, so the barriers are less sure. The edges are read just behind the relaxed atoms.", "The joined cell has rearranged, moving an atom of Pb in PbS by 1.6 Å, and another search could end elsewhere.", "The comparison with measurements had no search of the whole zone, and took every spin–orbit shift from r²SCAN, so it doesn't test how the edges of PbS are found here."], "why_null": "Values of electron_barrier_eV, hole_barrier_eV, work_of_separation_J_per_m2, shortest_distance_across_A, interface_dipole_eV, other_endings and bonding that aren't known to be sound are left out."}, "run_times": ["structure search with the learned potential PET-MAD and D3 (50 atoms): 106 s on 16 vCPUs (AMD EPYC).", "r²SCAN+rVV10 potentials and edges of a bulk crystal in our DFT code (2 atoms): 5 s on 16 vCPUs (AMD EPYC).", "HSE06 band edges of a bulk crystal in our DFT code (2 atoms): 8 s on 16 vCPUs (AMD EPYC).", "r²SCAN+rVV10 relaxation of a slab in our DFT code, 5 runs (18 to 50 atoms): 35 to 155 s each on 16 vCPUs (AMD EPYC).", "r²SCAN+rVV10 single point of a slab in our DFT code, 5 runs (18 to 50 atoms): 14 to 191 s each on 16 vCPUs (AMD EPYC, Intel Xeon).", "HSE06 band edges of PbS, at listed points and over the zone, in our DFT code (2 atoms): 9 s on 16 vCPUs (AMD EPYC).", "HSE06 band edges of PbS over the zone, without and with spin–orbit coupling, each started from r²SCAN, in our DFT code (2 atoms): 54 s on 16 vCPUs (Intel Xeon)."]}